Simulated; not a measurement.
{"series": "Ordered monolayers: R = 11-aminoundecyl; bare Ir(111); 3.93 molecules per nm²", "what_changes": "the head", "about": "These values are gathered from the members' own records, and the series may have further members that aren't given here. A pair of members is compared in the methods that have both. The methods disagree on it if two put it in opposite orders, each by more than any stated margin, and it's otherwise too close to tell if one is within that margin. Signs are counted likewise. A percentage is null where the mean size is within the margin. Agreement between methods doesn't show that they're right.", "quantities": [{"quantity": "the energy of the equation, per molecule, in eV", "methods_and_checks": ["Plane-wave PAW DFT in VASP 6.6.1, at 0 K with no vibrations. rev-vdW-DF2 relaxed the structures, and r²SCAN+rVV10, optB88-vdW and BEEF-vdW are single points on those. These calculations missed our marks against measured monolayers, as their changes of work function are off by 69 to 87%, mostly too negative, and their energies are unchecked. A second, harder search of 55 random layers found a packing over 0.1 eV lower for 3 of them, by up to 0.3 eV (16%). It moved their changes of work function, which depend strongly on the packing, by about 0.14 eV (12%) on average, and by up to 1.6 eV."], "members": [{"member": "R–COOH → RCOO* + ½ H₂", "rev-vdW-DF2": -1.69, "r²SCAN+rVV10": -1.86, "optB88-vdW": -2.14, "BEEF-vdW": -1.25}, {"member": "R–PO(OH)₂ → RPO₃H* + ½ H₂", "rev-vdW-DF2": -2.24, "r²SCAN+rVV10": -2.48, "optB88-vdW": -2.72, "BEEF-vdW": -1.55}, {"member": "R–SH → RS* + ½ H₂", "rev-vdW-DF2": -2.75, "r²SCAN+rVV10": -2.92, "optB88-vdW": -3.06, "BEEF-vdW": -2.11}], "agreement": {"margin": 0.1, "all methods": {"on_each_member's_sign": {"agree": 3, "disagree": 0}, "on_each_pair's_order": {"agree": 3, "disagree": 0}}, "r²SCAN+rVV10 against rev-vdW-DF2": {"on_each_member's_sign": {"agree": 3, "disagree": 0}, "on_each_pair's_order": {"agree": 3, "disagree": 0}, "mean_difference": -0.193, "mean_absolute_difference_as_percent_of_the_mean_size": 8.7, "mean_absolute_difference_in_changes_between_members_as_percent_of_their_mean_size": 6.6}, "optB88-vdW against rev-vdW-DF2": {"on_each_member's_sign": {"agree": 3, "disagree": 0}, "on_each_pair's_order": {"agree": 3, "disagree": 0}, "mean_difference": -0.413, "mean_absolute_difference_as_percent_of_the_mean_size": 18.6, "mean_absolute_difference_in_changes_between_members_as_percent_of_their_mean_size": 16.0}, "BEEF-vdW against rev-vdW-DF2": {"on_each_member's_sign": {"agree": 3, "disagree": 0}, "on_each_pair's_order": {"agree": 3, "disagree": 0}, "mean_difference": 0.59, "mean_absolute_difference_as_percent_of_the_mean_size": 26.5, "mean_absolute_difference_in_changes_between_members_as_percent_of_their_mean_size": 23.6}}}, {"quantity": "the change of work function, in eV", "methods_and_checks": ["Plane-wave PAW DFT in VASP 6.6.1, at 0 K with no vibrations. rev-vdW-DF2 relaxed the structures, and r²SCAN+rVV10, optB88-vdW and BEEF-vdW are single points on those. These calculations missed our marks against measured monolayers, as their changes of work function are off by 69 to 87%, mostly too negative, and their energies are unchecked. A second, harder search of 55 random layers found a packing over 0.1 eV lower for 3 of them, by up to 0.3 eV (16%). It moved their changes of work function, which depend strongly on the packing, by about 0.14 eV (12%) on average, and by up to 1.6 eV."], "members": [{"member": "R–COOH → RCOO* + ½ H₂", "rev-vdW-DF2": -2.86, "r²SCAN+rVV10": -2.87, "optB88-vdW": -2.8, "BEEF-vdW": -2.66}, {"member": "R–PO(OH)₂ → RPO₃H* + ½ H₂", "rev-vdW-DF2": -3.07, "r²SCAN+rVV10": -3.06, "optB88-vdW": -3.01, "BEEF-vdW": -2.87}, {"member": "R–SH → RS* + ½ H₂", "rev-vdW-DF2": -2.93, "r²SCAN+rVV10": -2.94, "optB88-vdW": -2.88, "BEEF-vdW": -2.75}], "agreement": {"margin": 0.3, "all methods": {"on_each_member's_sign": {"agree": 3, "disagree": 0}, "on_each_pair's_order": {"agree": 0, "disagree": 0, "too_close_to_tell": 3}}, "r²SCAN+rVV10 against rev-vdW-DF2": {"on_each_member's_sign": {"agree": 3, "disagree": 0}, "on_each_pair's_order": {"agree": 0, "disagree": 0, "too_close_to_tell": 3}, "mean_difference": -0.00333, "mean_absolute_difference_as_percent_of_the_mean_size": 0.3, "mean_absolute_difference_in_changes_between_members_as_percent_of_their_mean_size": null}, "optB88-vdW against rev-vdW-DF2": {"on_each_member's_sign": {"agree": 3, "disagree": 0}, "on_each_pair's_order": {"agree": 0, "disagree": 0, "too_close_to_tell": 3}, "mean_difference": 0.0567, "mean_absolute_difference_as_percent_of_the_mean_size": 1.9, "mean_absolute_difference_in_changes_between_members_as_percent_of_their_mean_size": null}, "BEEF-vdW against rev-vdW-DF2": {"on_each_member's_sign": {"agree": 3, "disagree": 0}, "on_each_pair's_order": {"agree": 0, "disagree": 0, "too_close_to_tell": 3}, "mean_difference": 0.193, "mean_absolute_difference_as_percent_of_the_mean_size": 6.5, "mean_absolute_difference_in_changes_between_members_as_percent_of_their_mean_size": null}}}]}